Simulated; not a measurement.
{"formula": "Y5Mn2Te2", "space_group": "Cmcm", "property": "Bader charges", "method": {"name": "r²SCAN+rVV10, with Bader's analysis of the density", "program": "our DFT code", "known_error": "In our tests on over 100 crystals, our DFT code's and VASP's mean charges of an element differed by 0.01 e in the median, and by about 0.3 e at most, in perchlorates, where our DFT code's match a calculation with all the electrons."}, "notes": ["Sites are numbered by element in the order of the structure's list, and are given only where an element's atoms differ by 0.05 e or more.", "A Bader charge is not an oxidation state: in a salt it's usually smaller, and in an alloy it also counts how the atoms share the space.", "Our own script averages the atoms' charges, and gives any maximum of the density on a bond between two like atoms of a non-metal or metalloid to those atoms.", "Electrons between the atoms, as in an electride, count as an atom's unless the density has a maximum there.", "The values leave out spin–orbit coupling.", "The remaining notes are on the crystal's structure and ground state.", "r²SCAN+rVV10 can give a metal moments that are too large, or that the real one lacks, and can choose the wrong order."], "caution": "The crystal's structure or ground state is in some doubt; see the notes after the results.", "structure": {"cell": {"a": 3.92, "b": 15.529, "c": 15.565}, "sites": [["Y", "4c", 0, 0.1066, 0.25], ["Y", "8f", 0, 0.247, 0.6178], ["Y", "8f", 0, 0.4661, 0.1115], ["Mn", "4c", 0, 0.3166, 0.25], ["Mn", "4c", 0, 0.9105, 0.25], ["Te", "8f", 0, 0.1154, 0.0376]], "relaxed_in": "r²SCAN+rVV10", "starting_structure": "a guess, made by putting other elements into another crystal's structure, and relaxing or resizing it with learned potentials"}, "values": {"mean_charges_e": {"Y": 1.31, "Mn": -1.62, "Te": -1.65}, "charges_of_unlike_sites_e": {"Y1": 0.88, "Y2": 1.4, "Y3": 1.43, "Mn1": -1.73, "Mn2": -1.52}, "mean_basin_volumes_Å3": {"Y": 20.1, "Mn": 29.0, "Te": 39.3}}, "ground_state": {"method": "r²SCAN+rVV10", "program": "our DFT code", "energy_above_hull_meV_per_atom": 15, "magnetic_order": "antiferromagnetic"}, "notes_on_the_results": {"notes": ["The remaining notes are on the crystal's structure and ground state.", "In its magnetic order, a distortion shifts atoms by up to 0.01 Å, which is averaged out in the structure that is given."]}, "run_times": {"this_property": ["Our DFT code, r²SCAN+rVV10 single point with Bader charges (36 atoms, 150 k-points, spin-polarised): 1.8 min on 16 vCPUs (Intel Xeon)."]}}